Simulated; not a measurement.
{"property": "binding of a point defect to a dislocation", "host": "Nb", "host_structure": "bcc", "dislocation": "1/2⟨111⟩ 71° mixed dislocation", "burgers_vector": "1/2⟨111⟩, 2.83 Å long", "line": "⟨111⟩", "glide_plane": "{110}", "defect": "Ta in place of Nb", "series": ["Substitutes for Nb, and its vacancy, at the 1/2⟨111⟩ 71° mixed dislocation in Nb, by defect", "Ta in place of Nb at the dislocations of Nb, by dislocation", "Substitutional Ta at the 1/2⟨111⟩ 71° mixed dislocation in bcc elements, by host"], "definition": "The defect's energy in the perfect crystal less that at its best place found at the core, each over the same cell without it, so that a positive value means attraction. The defect is defined by the atoms added and removed, and may take any shape.", "cell": "A periodic cell of 414 atoms, 8.5 Å long along the line, has two straight dislocations of opposite sign. Each lies 19 Å from the nearest other, and the cell was strained to cancel its mean normal stresses across the line, which leaves shear stresses of up to 0.2 GPa. One dislocation takes the defect.", "method": "Plane-wave PAW DFT in our DFT code, at 0 K, with no vibrations or spin–orbit coupling. Every run has a cutoff of 330 eV (the middle of its fade, and below the program's default for many elements) and Gaussian smearing of 0.25 eV. PBEsol relaxed the structures, at its own lattice. The values in r²SCAN and RPBE are single points on those, scaled to each one's own volume. Each supercell's energy follows our DFT code's search for lower electronic states, magnetic ones included. The reference is a perfect supercell of 216 atoms with the same length along the line. Forces are under 0.02 eV/Å, with the atoms over 11 Å across the line from the defect held, on a 1×1×2 k-mesh that is shifted by a quarter step. Half-shifted meshes of 2×2×7 and 3×3×7 in the two cells, run from the same moments with no new search, change PBEsol's binding by +0.00 eV, which is added to each method's value. They also decide between places within 0.08 eV.", "search": "At the core the learned potential PET-MAD made 32 relaxations, from unlike sites and from random leaps. DFT relaxed 5 structures: the lowest of those and some sites picked for their strain or bonding. The perfect crystal was searched likewise, with 1 in DFT.", "known_errors": "This kind of calculation narrowly missed its check against measurements. r²SCAN gave 9 of 13 bindings within a factor of 1.5 (median error 18%), while H in Al, N in Fe, O in Ta and Ag in Al were 36 to 70% too weak. Differences between like cases had 13 of 16 signs right, but a median error of 53%, where 50% was allowed. That covers only the hosts Al, Fe, Ni, Cu, Ag, Ta and W. In a test with embedded-atom potentials, this cell bound a vacancy 14% more strongly in W and 15% more strongly in Fe than a cell over twice as wide. In 5 DFT repeats, a line at least half as long again changed the binding by 0.015 eV (3%) on average. In 11 random cases, a search twice as wide and from another seed changed none by over 0.03 eV (3%). On nine bindings in Al, Cu, Mo and W, eight of them in smaller cells, r²SCAN in VASP differed by 0.012 eV (2%) on average, and by at most 0.035 eV (9%). On 27 in Al, Nb and Ta it differed by 0.029 eV (4%) on average, and most for Fe, whose moments differed too: by 0.12 eV (14%) in Ta, and by 0.23 eV in Nb, where our DFT code found no binding. In 58 tests of r²SCAN, PBEsol and RPBE on small cells, these settings gave forces within 0.5% of those at 600 eV with the default cores.", "doubts": ["Some of these results are doubtful; see the notes after them."], "binding_energy_eV": {"PBEsol": -0.01, "r²SCAN": -0.01, "RPBE": -0.01}, "agreement": "At least one is within 0.03 eV of zero, so the sign is unsure. They span 0.00 eV, or 0% of their mean size.", "by_place": {"about": "PBEsol's binding at each unlike place that it relaxed, on the relaxations' mesh, plus the finer meshes' change of the best place's binding. So the other rows can be 0.1 eV off.", "columns": ["x from the core's middle (Å)", "y", "the clean site's volume (% over the crystal's)", "nearest atoms", "binding (eV)"], "rows": [[1.3, -5.4, -1.7, "14 Nb at 2.75–3.28 Å", -0.01], [14.1, 0.1, -0.1, "14 Nb at 2.83–3.27 Å", 0.0, "between the dislocations"], [2.6, -2.9, -2.3, "14 Nb at 2.69–3.30 Å", -0.03], [1.5, 1.9, 10.0, "13 Nb at 2.81–3.43 Å", -0.04], [1.2, -0.6, -4.1, "11 Nb at 2.58–3.21 Å", -0.06]]}, "structures_in_PBEsol": {"about": "Of the main states. Atoms are given in Å from the guest, with z along the line, and at the core y normal to {110}. The crystal's nearest neighbours are 2.83 Å apart. A Löwdin charge depends on its basis, and suits only a comparison of the two places.", "clean_core": {"atoms_unlike_the_crystal's_by_common_neighbour_analysis_in_2.83_ang_of_line": {"other": 4}}, "at_the_core": {"ang_from_the_core's_middle": 5.5, "side": "the extra half-plane's (compressed)", "clean_site's_Voronoi_volume_percent_over_the_crystal's": -1.7, "nearest_atoms": "14 Nb at 2.75–3.28 Å", "ang_off_its_site": 0.0, "host_atoms_that_moved_over_0.3_bonds": 0, "Lowdin_charge_e": 0.09, "moment_added_to_the_cell_muB": 0.0, "atoms": ["Ta 0.00 0.00 0.00", "Nb 2.59 0.15 0.90", "Nb -2.61 -0.01 -0.93", "Nb -1.31 2.30 0.96", "Nb 1.31 -2.32 -0.94", "Nb 0.00 0.00 -2.84", "Nb 0.00 0.00 2.84", "Nb -1.29 -2.38 0.96", "Nb 1.27 2.43 -1.00", "Nb -2.58 -0.01 1.90", "Nb 2.56 0.15 -1.93", "Nb -1.30 2.29 -1.87", "Nb 1.30 -2.30 1.89", "Nb -1.28 -2.37 -1.87", "Nb 1.27 2.42 1.82"]}, "in_the_perfect_crystal": {"nearest_atoms": "14 Nb at 2.84–3.26 Å", "ang_off_its_site": 0.0, "host_atoms_that_moved_over_0.3_bonds": 0, "Lowdin_charge_e": 0.08, "moment_added_to_the_cell_muB": 0.0, "atoms": ["Ta 0.00 0.00 0.00", "Nb 0.00 0.00 -2.84", "Nb 0.00 0.00 2.84", "Nb -2.68 0.00 -0.95", "Nb -1.34 -2.32 0.95", "Nb 2.68 0.00 0.95", "Nb 1.34 -2.32 -0.95", "Nb -1.34 2.32 0.95", "Nb 1.34 2.32 -0.95", "Nb 2.66 0.00 -1.88", "Nb -2.66 0.00 1.88", "Nb -1.33 -2.30 -1.88", "Nb 1.33 -2.30 1.88", "Nb -1.33 2.30 -1.88", "Nb 1.33 2.30 1.88"]}}, "notes_on_the_results": {"doubts": ["The defect is hardly bound or is repelled, so the value is only that of the best place tried, 6 Å from the core's middle, and would tend to zero farther out."]}, "run_times": ["PBEsol relaxation of the host alone in the dipole's cell, with a search for lower electronic states, in our DFT code (414 atoms): 89 s on one H100.", "a search of a defect's sites and shapes, with the learned potential PET-MAD, 2 runs (216 to 414 atoms): 57 to 82 s each on 16 vCPUs (AMD EPYC, Intel Xeon).", "PBEsol relaxation of the defect in the dipole's cell, with a search for lower electronic states, in our DFT code, 5 runs (414 atoms): 82 to 101 s each on one H100.", "PBEsol single point of the host alone in the dipole's cell, on a finer mesh, in our DFT code (414 atoms): 35 s on one H100.", "PBEsol single point of the defect in the dipole's cell, on a finer mesh, in our DFT code, 3 runs (414 atoms): 32 to 34 s each on one H100.", "r²SCAN single point of the defect in the dipole's cell, with a search for lower electronic states, in our DFT code (414 atoms): 136 s on one H100.", "r²SCAN single point of the host alone in the dipole's cell, with a search for lower electronic states, in our DFT code (414 atoms): 125 s on one H100.", "RPBE single point of the defect in the dipole's cell, with a search for lower electronic states, in our DFT code (414 atoms): 77 s on one H100.", "RPBE single point of the host alone in the dipole's cell, with a search for lower electronic states, in our DFT code (414 atoms): 71 s on one H100.", "PBEsol relaxation of the host alone in the perfect supercell, with a search for lower electronic states, in our DFT code (216 atoms): 707 s on 16 vCPUs (AMD EPYC).", "PBEsol relaxation of the defect in the perfect supercell, with a search for lower electronic states, in our DFT code (216 atoms): 38 s on one H100.", "PBEsol single point of the host alone in the perfect supercell, on a finer mesh, in our DFT code (216 atoms): 22 s on one H200.", "PBEsol single point of the defect in the perfect supercell, on a finer mesh, in our DFT code (216 atoms): 24 s on one H100.", "r²SCAN single point of the defect in the perfect supercell, with a search for lower electronic states, in our DFT code (216 atoms): 47 s on one H100.", "r²SCAN single point of the host alone in the perfect supercell, with a search for lower electronic states, in our DFT code (216 atoms): 1,597 s on 16 vCPUs (AMD EPYC).", "RPBE single point of the defect in the perfect supercell, with a search for lower electronic states, in our DFT code (216 atoms): 27 s on one H100.", "RPBE single point of the host alone in the perfect supercell, with a search for lower electronic states, in our DFT code (216 atoms): 891 s on 16 vCPUs (AMD EPYC)."]}